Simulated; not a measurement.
{"formula": "Ti6IrSe2", "space_group": "P-62m", "property": "Bader charges", "method": {"name": "r²SCAN, with Bader's analysis of the density", "program": "our DFT code", "known_error": "In our tests on over 100 crystals, our DFT code's and VASP's mean charges of an element differed by 0.01 e in the median, and by about 0.3 e at most, in perchlorates, where our DFT code's match a calculation with all the electrons."}, "notes": ["Sites are numbered by element in the order of the structure's list, and are given only where an element's atoms differ by 0.05 e or more.", "A Bader charge is not an oxidation state: in a salt it's usually smaller, and in an alloy it also counts how the atoms share the space.", "Our own script averages the atoms' charges, and gives any maximum of the density on a bond between two like atoms of a non-metal or metalloid to those atoms.", "Electrons between the atoms, as in an electride, count as an atom's unless the density has a maximum there.", "The values leave out spin–orbit coupling."], "structure": {"cell": {"a": 7.003, "c": 3.425}, "sites": [["Ti", "3f", 0.4152, 0, 0], ["Ti", "3g", 0.74, 0, 0.5], ["Ir", "1a", 0, 0, 0], ["Se", "2d", "1/3", "2/3", 0.5]], "relaxed_in": "r²SCAN", "starting_structure": "a guess, made by putting other elements into a known structure and scaling its cell"}, "values": {"mean_charges_e": {"Ti": 1.04, "Ir": -2.77, "Se": -1.73}, "charges_of_unlike_sites_e": {"Ti1": 0.98, "Ti2": 1.1}, "mean_basin_volumes_Å3": {"Ti": 12.0, "Ir": 27.0, "Se": 23.2}}, "ground_state": {"method": "r²SCAN", "program": "our DFT code", "energy_above_hull_meV_per_atom": 62, "magnetic_order": "none"}, "run_times": {"this_property": ["Our DFT code, r²SCAN single point with Bader charges (9 atoms, 735 k-points): 35 s on 4 vCPUs (AMD EPYC)."]}}